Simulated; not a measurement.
{"formula": "CsHfSe2F", "space_group": "P2_1/m", "property": "effective masses", "method": {"name": "r²SCAN+rVV10 without spin–orbit coupling or phonons, as the bare bands' conductivity masses, averaged over each edge's carriers at 300 K", "program": "The DFT code and BoltzTraP2 26.3.1", "known_error": "In our tests against HSE06 with spin–orbit coupling, r²SCAN's mean masses were 8% off for the electrons of 12 semiconductors and 13% off for the holes of nine, which were mostly too light."}, "notes": ["A carrier's mass is the harmonic mean over directions.", "The distance to the next band is the least at one k-point, among the states within 0.1 eV of the edge.", "Values are capped at 50 mₑ. A heavier mass is only rough, and the interpolation's noise can make it far too light.", "Coordinates of k are in the reciprocal axes of the conventional cell.", "The remaining notes are on the crystal's structure and ground state.", "The gap in r²SCAN+rVV10 is typically 20 to 30% too narrow, by our tests."], "caution": "The crystal's structure or ground state is in some doubt; see the notes after the results.", "values": {"electron_mass_mₑ": 0.73, "electron_masses_by_direction_mₑ": {"along b": 0.25, "at 6° from a": "over 50", "at 6° from the normal to the ab plane": "over 50"}, "electron_density_of_states_mass_mₑ": 4.3, "effective_density_of_conduction_states_at_300_K_per_cm3": 2.2e+20, "conduction_bottom_at": "near k = (0.09, 0, 0.2)", "distance_to_the_next_conduction_band_eV": 0.35, "hole_mass_mₑ": 0.46, "hole_masses_by_direction_mₑ": {"along b": 0.16, "along c": 3.4, "normal to the bc plane": "over 50"}, "hole_density_of_states_mass_mₑ": 1.9, "effective_density_of_valence_states_at_300_K_per_cm3": 6.8e+19, "valence_top_at": "Γ", "distance_to_the_next_valence_band_eV": 0.08}, "structure": {"cell": {"a": 8.323, "b": 3.872, "c": 9.201, "beta": 110.03}, "sites": [["Cs", "2e", 0.1654, 0.25, 0.2874], ["Hf", "2e", 0.3478, 0.25, 0.8145], ["Se", "2e", 0.6187, 0.25, 0.3641], ["Se", "2e", 0.6884, 0.25, 0.987], ["F", "2e", 0.0962, 0.25, 0.7239]], "relaxed_in": "r²SCAN+rVV10", "starting_structure": "a guess, made by putting other elements into a known structure and scaling its cell"}, "ground_state": {"method": "r²SCAN+rVV10", "program": "dft", "energy_above_hull_meV_per_atom": 0, "magnetic_order": "none"}, "notes_on_the_results": {"notes": ["The conduction band comes within 0.02 eV of its bottom at Γ too.", "Electrons, whose edge lies at a point near k = (0.09, 0, 0.2): 0.25 mₑ along b, 110 at 6° from a and 200 at 6° from the normal to the ab plane, with a harmonic mean of 0.73. Their band comes within 0.02 eV of that edge at Γ, where the gap counts as direct. Their density-of-states mass, with all bands and valleys, is 4.31 mₑ. At the edge's own wavevector, the next band lies 0.38 eV higher. Among the states within 0.1 eV of the edge, that vertical distance falls to about 0.35 eV.", "Holes, whose edge lies at Γ: 0.16 mₑ along b, 3.39 along c and 100 normal to the bc plane, with a harmonic mean of 0.46. Their density-of-states mass, with all bands and valleys, is 1.95 mₑ. At the edge's own wavevector, the next band lies 0.19 eV lower. Among the states within 0.1 eV of the edge, that vertical distance falls to about 0.08 eV.", "The remaining notes are on the crystal's structure and ground state.", "The crystal's relaxation moved far from the starting structure."]}, "run_times": {"this_property": ["r²SCAN+rVV10 single point with band energies, 6 runs (10 atoms, 36 k-points): from 8 s (bands at 55 k-points) to 62 s (bands at 161 k-points) on 16 vCPUs (Intel Xeon), summing to 2.3 min.", "r²SCAN+rVV10 single point with band energies (10 atoms, 36 k-points, bands at 1 k-point): 12 s on 4 vCPUs (Intel Xeon).", "BoltzTraP2, band interpolation and Boltzmann transport (10 atoms, 5 bands, 681 irreducible k-points): 26 s on 4 vCPUs (AMD EPYC).", "Together these used 39 vCPU-minutes."]}}